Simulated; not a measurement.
{"series": "Local modes of C_Si–N_C(0) across hosts", "what_changes": "the host", "about": "These values are gathered from the members' own records, and the series may have further members that aren't given here. A pair of members is compared in the methods that have both. The methods disagree on it if two put it in opposite orders, each by more than any stated margin, and it's otherwise too close to tell if one is within that margin. Signs are counted likewise. A percentage is null where the mean size is within the margin. Agreement between methods doesn't show that they're right.", "quantities": [{"quantity": "the harmonic wavenumber of the highest local vibrational mode of the defect's light atoms and their neighbours, in cm⁻¹", "methods_and_checks": ["Plane-wave PAW DFT in VASP, by finite displacements, in cells of 64 to 224 sites. Each method relaxes the defect itself, on one fixed lattice. A mode counts as local only outside the host's phonon bands, so a defect with none may still vibrate faster than one whose mode lies in a gap between them. Another method's value is for the mode that is highest in r²SCAN, though it may not be that method's own highest. It's r²SCAN's value times their ratio, which may be from a smaller cell or fewer k-points. A small v is a vacancy. For modes of heavier atoms, r²SCAN passed a check against 45 measured lines in semiconductors, with none in an oxide. It found no mode for one. Its harmonic values of the rest were 2.0% off on average and 9% at worst, and its changes between defects in one host were 8% off, with the right sign in 269 of the 270 that were over 3%. HSE06 was about 2% off, and PBEsol and RPBE 3 to 4% too low."], "members": [{"member": "3C-SiC", "note": "In r²SCAN it lies in the gap between the host's phonon bands, from 644 to 743 cm⁻¹. It's mostly a motion of the atoms about the light ones.", "r²SCAN": 717.0, "HSE06": 723.0, "PBEsol": 698.0, "RPBE": 706.0}, {"member": "4H-SiC", "note": "In r²SCAN it lies in the gap between the host's phonon bands, from 627 to 740 cm⁻¹. It's mostly a motion of the atoms about the light ones.", "r²SCAN": 717.0, "HSE06": 722.0, "PBEsol": 700.0, "RPBE": 707.0}], "agreement": {"margin": 10.0, "all methods": {"on_each_member's_sign": {"agree": 2, "disagree": 0}, "on_each_pair's_order": {"agree": 0, "disagree": 0, "too_close_to_tell": 1}}, "HSE06 against r²SCAN": {"on_each_member's_sign": {"agree": 2, "disagree": 0}, "on_each_pair's_order": {"agree": 0, "disagree": 0, "too_close_to_tell": 1}, "mean_difference": 5.5, "mean_absolute_difference_as_percent_of_the_mean_size": 0.8, "mean_absolute_difference_in_changes_between_members_as_percent_of_their_mean_size": null}, "PBEsol against r²SCAN": {"on_each_member's_sign": {"agree": 2, "disagree": 0}, "on_each_pair's_order": {"agree": 0, "disagree": 0, "too_close_to_tell": 1}, "mean_difference": -18.0, "mean_absolute_difference_as_percent_of_the_mean_size": 2.5, "mean_absolute_difference_in_changes_between_members_as_percent_of_their_mean_size": null}, "RPBE against r²SCAN": {"on_each_member's_sign": {"agree": 2, "disagree": 0}, "on_each_pair's_order": {"agree": 0, "disagree": 0, "too_close_to_tell": 1}, "mean_difference": -10.5, "mean_absolute_difference_as_percent_of_the_mean_size": 1.5, "mean_absolute_difference_in_changes_between_members_as_percent_of_their_mean_size": null}}}]}